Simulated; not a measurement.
{"material": "Pm-3m YPd₃(100) on Pnnm InS(100)", "family": "metals on semiconductors and insulators", "design": {"substrate": "InS", "film": "YPd3", "fit": 1}, "method": "One abrupt interface between two stoichiometric slabs in vacuum, at 0 K, with the film strained to the substrate. Indices are on the axes of each space group's standard setting. Each crystal was relaxed beforehand in r²SCAN+rVV10 in VASP. The learned potential PET-MAD ranked its faces and endings, and with D3 chose the arrangement, and but for magnetic metals and some other magnets set the film's thinning and inner displacements and each slab's far face, which DFT holds as they are. r²SCAN+rVV10 in our DFT code (PAW, 480 eV, dipole correction) relaxed up to 6 Å on each side of the interface, and the same atoms of each slab alone, for up to three pairs of endings. The values are those of the pair with the highest work of separation less the cost of its two cuts, which is the potential's less what the bare slabs gain in DFT. Band edges are those of the unstrained bulk crystals in HSE06, plus any spin–orbit shift from r²SCAN in VASP, lined up by the atoms' potentials in each slab's middle, and followed to the interface along any field there.", "check_against_measurements": {"summary": "The barriers were compared with published measurements on 249 pairs, whatever face was measured and with a pair's two barriers related by its measured gap, and were 0.45 eV off for electrons and 0.53 for holes (root mean square), with the largest misses on wide gaps. Their differences between two substrates under one metal beat predicting none, though for electrons only narrowly without the gaps of over 5 eV, but those between two metals on one substrate didn't: they were 0.44 eV off against 0.38, though 70% of those measured at 0.2 eV or more had the right sign. The works were compared with those of 62 pairs, mostly from liquid drops on ceramics or glass and then raised by 28% (the median by which the solid metals' calculated surface energies exceed their liquids' measured surface tensions), and were 0.76 J/m² too high on average, most of all on nitrides, SiC and diamond, and their differences were worse than predicting none (1.04 against 0.54 J/m²). The dipole is unchecked. Where two metals' barriers were calculated to differ by 0.65 eV or more, the measured difference was typically a third of that, so a ranking of metals is the calculation's, and may not hold in real contacts. The 25 electron barriers that were calculated at 0.6 eV or less, with 1.5 eV or more for holes, were 0.5 eV too low on average. About a fifth of the library was added after this comparison: most of its magnets, ordered alloys and semimetals, every crystal of over 24 atoms, and those with Pr, Nd or a noble gas. Eleven electron barriers with those metals, seven of them Cr's, were then 0.77 eV off, or 0.43 without Cr on BN, which was 2.2 eV too low. Three more were stopped unfinished.", "properties": {"electron barrier": {"bar": "missed, with an error in a change of substrate of 0.63 eV, against a bar of 0.40 and 1.31 for predicting no change", "least_change_taken_as_resolved": "0.65 eV"}, "hole barrier": {"bar": "missed, with an error in a change of substrate of 0.80 eV, against a bar of 0.40 and 1.71 for predicting no change", "least_change_taken_as_resolved": "0.8 eV"}}, "failed": {"a barrier's change between two metals on one substrate": "an error of 0.44 eV, against a bar of 0.40 and 0.38 for predicting no change", "work of separation": "an error in a change of 1.04 J/m², against a bar of 0.45 and 0.54 for predicting no change"}}, "known_limit": "Against measurements of liquid metals on crystals with a gap, this method's works of separation did worse than predicting no change. They are those of ideal, clean faces, and can be many times the measured ones, above all on diamond, SiC and nitrides.", "warnings": ["Nothing tests how far the two crystals would react in time, or whether this interface could be grown. Other faces, endings or oxygen contents can give very different values."], "caution": "Some of these results are doubtful; see the notes after them.", "substrate": {"formula": "InS", "space_group": "Pnnm", "lattice_lengths_A": [4.488, 10.7, 3.954], "face": "(100)", "cells_in_the_ending": 1, "outer_planes_before_relaxing": "S, In at 1.6 Å, S at 2.2 Å, In at 2.7 Å (the cut goes through a plane of S₂, and leaves it partly filled, with S)", "on_the_relaxed_bare_face": "each element's outermost atom lies at a depth of 0.0 Å for S and 1.3 Å for In", "hse06_gap_eV": 1.89, "r2scan_rvv10_gap_without_spin_orbit_coupling_eV": 1.48, "spin_orbit_coupling_included": true, "bare_ionisation_energy_eV": 7.29, "bare_electron_affinity_eV": 5.41}, "film": {"formula": "YPd3", "space_group": "Pm-3m", "lattice_lengths_A": [4.083, 4.083, 4.083], "face": "(100)", "cells_in_the_ending": 1, "outer_planes_before_relaxing": "YPd, Pd₂ at 2.0 Å", "on_the_relaxed_bare_face": "each element's outermost atom lies at a depth of 0.0 Å for Y and 0.1 Å for Pd", "note": "The lattice lengths are the unstrained crystal's, and the bare levels the strained film's.", "bare_work_function_eV": 3.64}, "fit": "5 cells of YPd₃(100) on 2 of InS(100), with [010] along [001], in 84.6 Å² and 140 atoms; the film is strained by +4.8% and −3.1% in the plane and −0.4% along its normal", "values": {"electron_barrier_eV": -0.09, "hole_barrier_eV": 1.98, "work_of_separation_J_per_m2": 1.8, "shortest_distance_across_A": 2.39, "interface_dipole_eV": -1.67}, "standard_errors": {"electron_barrier_eV": 0.2, "hole_barrier_eV": 0.2, "interface_dipole_eV": 0.2}, "definitions": {"electron_barrier_eV": "The substrate's conduction edge less the Fermi level.", "hole_barrier_eV": "The Fermi level less the substrate's valence edge.", "work_of_separation_J_per_m2": "The energy to part the interface into two relaxed slabs, with the film still strained.", "shortest_distance_across_A": "The shortest distance between an atom of the substrate and one of the film.", "interface_dipole_eV": "How far joining raises the film's levels against the substrate's, from where a common vacuum level puts them.", "standard_errors": "Rough allowances for tied endings, a field in a slab, charge in r²SCAN's bands or a semimetal's gap on the k-mesh. They aren't statistical, and leave out the method's own error."}, "search": ["the learned potential PET-MAD, with D3's dispersion, relaxed 32 placings of 2 pairs of endings, and has a work of separation of 2.04 J/m² for this one", "InS ends, before relaxing and in one cell of its face, in S, In at 1.6 Å, S at 2.2 Å, In at 2.7 Å (the cut goes through a plane of S₂, and leaves it partly filled, with S)", "YPd₃ ends, before relaxing and in one cell of its face, in YPd, Pd₂ at 2.0 Å"], "other_endings": ["in the same DFT with YPd₃ ending in Pd₂, YPd at 2.0 Å, which ranks 0.07 J/m² behind: electron barrier 0.50 eV, hole barrier 1.39 eV, dipole −1.13 eV and work of separation 1.73 J/m², with a bare work function of 4.77 eV for YPd₃ and Pd–S nearest across (its joined cell's furthest atom, of In, moved 2.96 Å; less sure, for a rearranged joined cell)"], "bonding": "shortest distance across 2.39 Å (Pd–S, the film's atom first); contacts within 1.17 times their covalent radii and 0.7 Å of both atoms' shortest: Pd–S 5.9 per nm² at 2.39–2.62 Å, Pd–In 2.4 per nm² at 2.55–2.59 Å, Y–S 5.9 per nm² at 2.69–2.97 Å", "structure": {"cell_A": [[3.954, 0.0, 0.0], [0.0, 21.4, 0.0], [0.0, 0.0, 50.4]], "symbols": "S In S In In S S In In S S In In S S In In S S In In S S In In S S In In S S In In S S In In S In S S In S In In S S In In S S In In S S In In S S In In S S In In S S In In S S In In S S In In S In S Pd Pd Y Pd Pd Pd Y Pd Pd Pd Y Pd Pd Pd Y Pd Pd Pd Y Pd Pd Pd Y Pd Pd Pd Y Pd Pd Pd Y Pd Pd Pd Y Pd Pd Pd Y Pd Pd Pd Y Pd Pd Pd Y Pd Pd Pd Y Pd Pd Pd Y Pd Pd Pd Y Pd", "substrate_atoms": 80, "positions_from_the_learned_potential_A": [[0.0, 6.6, 7.37], [1.98, 6.92, 8.7], [1.98, 9.19, 9.85], [1.97, 4.71, 10.57], [0.0, 9.35, 11.41], [3.95, 3.4, 11.57], [0.01, 6.92, 12.23], [3.95, 1.15, 12.71], [1.98, 6.64, 13.84], [1.98, 1.64, 14.27], [1.98, 9.06, 14.44], [1.98, 4.07, 14.91], [0.0, 9.42, 16.04], [0.0, 3.71, 16.51], [0.0, 6.99, 16.68], [0.0, 1.28, 17.16], [1.98, 6.62, 18.28], [1.98, 1.64, 18.76], [1.98, 9.06, 18.93], [1.98, 4.07, 19.4], [0.0, 9.42, 20.53], [0.0, 3.71, 21.0], [0.0, 6.99, 21.17], [0.0, 1.28, 21.65], [1.98, 6.62, 22.77], [1.98, 1.64, 23.25], [1.98, 9.06, 23.41], [1.98, 4.07, 23.89], [0.0, 9.42, 25.01], [0.0, 3.79, 25.51], [0.02, 7.2, 26.33], [0.01, 1.34, 26.09], [2.0, 6.17, 27.56], [1.99, 1.44, 27.77], [2.01, 7.25, 29.92], [1.99, 3.68, 28.98], [0.04, 8.71, 30.7], [0.02, 3.41, 30.74], [0.04, 20.85, 29.31], [2.01, 21.26, 31.37], [0.0, 17.3, 7.37], [1.98, 17.62, 8.7], [1.98, 19.89, 9.85], [1.97, 15.41, 10.57], [0.0, 20.05, 11.41], [3.95, 14.1, 11.57], [0.01, 17.62, 12.23], [3.95, 11.85, 12.71], [1.98, 17.34, 13.84], [1.98, 12.34, 14.27], [1.98, 19.76, 14.44], [1.98, 14.77, 14.91], [0.0, 20.12, 16.04], [0.0, 14.41, 16.51], [0.0, 17.69, 16.68], [0.0, 11.98, 17.16], [1.98, 17.32, 18.28], [1.98, 12.34, 18.76], [1.98, 19.76, 18.93], [1.98, 14.77, 19.4], [0.0, 20.12, 20.53], [0.0, 14.41, 21.0], [0.0, 17.69, 21.17], [0.0, 11.98, 21.65], [1.98, 17.32, 22.77], [1.98, 12.34, 23.25], [1.98, 19.76, 23.41], [1.98, 14.77, 23.89], [0.0, 20.12, 25.01], [3.95, 14.45, 25.49], [0.01, 17.77, 25.79], [3.95, 12.01, 25.97], [1.99, 17.1, 27.16], [1.97, 12.17, 27.67], [2.0, 18.37, 29.36], [1.97, 14.61, 28.25], [0.03, 17.22, 30.64], [3.94, 14.73, 29.9], [0.01, 11.48, 29.83], [1.97, 12.41, 31.41], [2.02, 8.42, 43.0], [0.05, 10.56, 43.03], [2.02, 10.56, 41.09], [0.05, 8.42, 41.04], [2.02, 8.42, 39.03], [0.05, 10.56, 39.02], [2.02, 10.56, 37.09], [0.05, 8.39, 37.08], [2.02, 8.34, 35.14], [0.05, 10.56, 35.11], [2.03, 10.4, 33.14], [0.04, 8.39, 33.29], [2.02, 4.14, 43.0], [0.05, 6.28, 43.03], [2.02, 6.28, 41.09], [0.05, 4.14, 41.04], [2.02, 4.14, 39.03], [0.05, 6.28, 39.02], [2.02, 6.21, 37.03], [0.05, 4.1, 36.99], [2.02, 4.17, 34.91], [0.05, 6.23, 34.95], [2.02, 6.39, 32.71], [0.04, 4.31, 32.98], [2.02, 21.26, 43.0], [0.05, 2.0, 43.03], [2.02, 2.0, 41.09], [0.05, 21.26, 41.04], [2.02, 21.26, 39.03], [0.05, 2.0, 39.02], [2.02, 2.0, 36.97], [0.05, 21.29, 36.96], [2.02, 21.3, 34.91], [0.04, 2.06, 34.86], [2.02, 2.17, 32.72], [0.04, 21.29, 33.02], [2.02, 16.98, 43.0], [0.05, 19.12, 43.03], [2.02, 19.12, 41.09], [0.05, 16.98, 41.04], [2.02, 16.98, 39.03], [0.05, 19.12, 39.02], [2.02, 19.16, 37.02], [0.05, 16.99, 37.04], [2.03, 16.96, 35.06], [0.04, 19.16, 34.98], [2.02, 19.04, 32.92], [0.05, 16.97, 33.2], [2.02, 12.7, 43.0], [0.05, 14.84, 43.03], [2.02, 14.84, 41.09], [0.05, 12.7, 41.04], [2.02, 12.7, 39.03], [0.05, 14.84, 39.02], [2.03, 14.84, 37.02], [0.05, 12.72, 37.02], [2.03, 12.71, 35.01], [0.05, 14.82, 34.94], [2.04, 14.86, 32.78], [0.05, 12.65, 33.13]], "relaxed_positions_A": [[0.0, 6.6, 7.37], [1.98, 6.92, 8.7], [1.98, 9.19, 9.85], [1.97, 4.71, 10.57], [0.0, 9.35, 11.41], [3.95, 3.4, 11.57], [0.01, 6.92, 12.23], [3.95, 1.15, 12.71], [1.98, 6.64, 13.84], [1.98, 1.64, 14.27], [1.98, 9.06, 14.44], [1.98, 4.07, 14.91], [0.0, 9.42, 16.04], [0.0, 3.71, 16.51], [0.0, 6.99, 16.68], [0.0, 1.28, 17.16], [1.98, 6.62, 18.28], [1.98, 1.64, 18.76], [1.98, 9.06, 18.93], [1.98, 4.07, 19.4], [0.0, 9.42, 20.53], [0.0, 3.71, 21.0], [0.0, 6.99, 21.17], [0.0, 1.28, 21.65], [1.98, 6.62, 22.77], [1.98, 1.64, 23.25], [1.98, 9.06, 23.41], [1.98, 4.07, 23.89], [0.0, 9.42, 25.01], [0.0, 3.74, 25.48], [0.01, 7.2, 26.28], [0.01, 1.31, 26.15], [1.99, 6.2, 27.59], [1.98, 1.46, 27.77], [2.01, 7.26, 29.94], [1.99, 3.73, 29.03], [0.04, 8.74, 30.74], [0.02, 3.4, 30.74], [0.04, 20.9, 29.4], [2.01, 21.26, 31.37], [0.0, 17.3, 7.37], [1.98, 17.62, 8.7], [1.98, 19.89, 9.85], [1.97, 15.41, 10.57], [0.0, 20.05, 11.41], [3.95, 14.1, 11.57], [0.01, 17.62, 12.23], [3.95, 11.85, 12.71], [1.98, 17.34, 13.84], [1.98, 12.34, 14.27], [1.98, 19.76, 14.44], [1.98, 14.77, 14.91], [0.0, 20.12, 16.04], [0.0, 14.41, 16.51], [0.0, 17.69, 16.68], [0.0, 11.98, 17.16], [1.98, 17.32, 18.28], [1.98, 12.34, 18.76], [1.98, 19.76, 18.93], [1.98, 14.77, 19.4], [0.0, 20.12, 20.53], [0.0, 14.41, 21.0], [0.0, 17.69, 21.17], [0.0, 11.98, 21.65], [1.98, 17.32, 22.77], [1.98, 12.34, 23.25], [1.98, 19.76, 23.41], [1.98, 14.77, 23.89], [0.0, 20.12, 25.01], [3.96, 14.45, 25.46], [0.01, 17.76, 25.77], [3.96, 12.0, 26.01], [1.98, 17.12, 27.2], [1.98, 12.18, 27.67], [2.0, 18.42, 29.32], [1.98, 14.63, 28.26], [0.02, 17.28, 30.67], [3.96, 14.79, 29.87], [0.02, 11.5, 29.9], [2.0, 12.46, 31.43], [2.02, 8.42, 43.02], [0.04, 10.56, 43.05], [2.02, 10.56, 41.11], [0.04, 8.42, 41.06], [2.02, 8.42, 39.05], [0.04, 10.56, 39.04], [2.02, 10.57, 37.1], [0.04, 8.39, 37.08], [2.02, 8.33, 35.13], [0.04, 10.56, 35.12], [2.02, 10.41, 33.18], [0.04, 8.37, 33.3], [2.02, 4.14, 43.02], [0.04, 6.28, 43.05], [2.02, 6.28, 41.11], [0.04, 4.14, 41.06], [2.02, 4.14, 39.05], [0.04, 6.28, 39.04], [2.02, 6.22, 37.03], [0.04, 4.11, 37.01], [2.02, 4.17, 34.92], [0.04, 6.2, 34.93], [2.02, 6.36, 32.77], [0.04, 4.27, 32.96], [2.02, 21.26, 43.02], [0.04, 2.0, 43.05], [2.02, 2.0, 41.11], [0.04, 21.26, 41.06], [2.02, 21.26, 39.05], [0.04, 2.0, 39.04], [2.02, 2.0, 37.01], [0.04, 21.29, 37.01], [2.02, 21.31, 34.95], [0.04, 2.05, 34.9], [2.02, 2.13, 32.84], [0.04, 21.29, 33.04], [2.02, 16.98, 43.02], [0.04, 19.12, 43.05], [2.02, 19.12, 41.11], [0.04, 16.98, 41.06], [2.02, 16.98, 39.05], [0.04, 19.12, 39.04], [2.02, 19.16, 37.05], [0.04, 16.99, 37.04], [2.02, 16.96, 35.05], [0.04, 19.16, 35.01], [2.02, 19.08, 33.01], [0.04, 16.97, 33.21], [2.02, 12.7, 43.02], [0.04, 14.84, 43.05], [2.02, 14.84, 41.11], [0.04, 12.7, 41.06], [2.02, 12.7, 39.05], [0.04, 14.84, 39.04], [2.02, 14.84, 37.03], [0.04, 12.72, 37.05], [2.02, 12.72, 35.01], [0.04, 14.82, 34.93], [2.02, 14.86, 32.87], [0.04, 12.62, 33.12]], "largest_force_eV_per_A": 0.02}, "notes_on_the_results": {"warnings": ["InS's bare levels, and so the dipole, are those of its partly filled plane, and may be far from a real surface's. So may the line-up, where the crystals hardly bond.", "The Fermi level has reached r²SCAN's own conduction band, whose carriers hold it back, so the barriers are less sure. The edges are read just behind the relaxed atoms.", "A negative barrier's size isn't reliable, since the edges were corrected after the charge had settled, and the k-mesh misses the band's extremum. It means that there is little or no barrier, and that the other is about the gap.", "The joined cell has rearranged, moving an atom of In in InS by 3.1 Å, and another search could end elsewhere."]}, "run_times": ["structure search with the learned potential PET-MAD and D3 (140 atoms): 421 s on 16 vCPUs (AMD EPYC).", "r²SCAN+rVV10 potentials and edges of a bulk crystal in our DFT code (8 atoms): 10 s on 16 vCPUs (Intel Xeon).", "HSE06 band edges of a bulk crystal in our DFT code (8 atoms): 8 s on 16 vCPUs (AMD EPYC).", "r²SCAN+rVV10 relaxation of a slab in our DFT code, 5 runs (60 to 140 atoms): 51 to 769 s each on 16 vCPUs (AMD EPYC, Intel Xeon).", "r²SCAN+rVV10 single point of a slab in our DFT code, 2 runs (140 atoms): 250 to 341 s each on 60 vCPUs (Intel Xeon).", "r²SCAN+rVV10 single point of a slab in our DFT code, 3 runs (60 to 80 atoms): 29 to 86 s each on 16 vCPUs (AMD EPYC, Intel Xeon)."]}